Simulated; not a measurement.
{"formula": "Y2Pd3GaSn4", "space_group": "P-4m2", "property": "orbital make-up of the electronic states", "method": {"name": "r²SCAN, with Löwdin's projections of the states", "program": "our DFT code", "known_error": "In our tests on 61 crystals, our DFT code and VASP agreed within 0.05 eV on a centre and 1 point on a share nine times in ten, but another choice of orbitals often changes a share by 10 to 60% of itself, and typically moves a centre by 0.1 eV, or by 0.3 for an early metal's d and 0.7 for a metal's p."}, "notes": ["Our DFT code projects the states on free atoms' orbitals, made orthogonal by Löwdin's method, and our own script averages over energy, so counts and shares are approximate.", "A shell's centre is the mean energy of the middle 80% of its filled states, over all its element's atoms, and its marks are the means around their 10% and 90% points. Its count includes its share of the bonds, so a formally empty shell has one too.", "Energies are from the Fermi level, and states are counted down to −12 eV, or −17 for Y 4d, Ga 4s, Ga 4p, Sn 5s and Sn 5p. A shell may have gaps between its marks, so its centre is a mean and needn't be a level. Weight in a distant band can pull a mark far out, and the centre too.", "Densities of states are of both spins, and are converged to about 5%, except beside narrow peaks and in dips. Those at the Fermi level are averaged over about 0.1 eV, so beside a steep edge they take in its tail.", "The rest of the states lies in shells that aren't named, such as most elements' outer s, or in no orbital, as between the atoms. Most metals' empty p shells aren't projected on, so their neighbours' counts and shares take in part of that weight.", "The d shell of Y is wide enough to take in part of the neighbours' states, so its weight in the filled states and at the Fermi level can be too high.", "These states are calculated without spin–orbit coupling, which would split Sn 5p."], "values": {"filled_shells": {"Y 4d": {"electrons_per_atom": 1.9, "centre_eV": -2.33, "lower_mark_eV": -6.7, "upper_mark_eV": -0.4}, "Pd 4d": {"electrons_per_atom": 9.3, "centre_eV": -3.57, "lower_mark_eV": -4.9, "upper_mark_eV": -2.0}, "Ga 4s": {"electrons_per_atom": 1.1, "centre_eV": -7.26, "lower_mark_eV": -10.2, "upper_mark_eV": -2.5}, "Ga 4p": {"electrons_per_atom": 2.2, "centre_eV": -4.06, "lower_mark_eV": -8.7, "upper_mark_eV": -1.0}, "Sn 5s": {"electrons_per_atom": 1.3, "centre_eV": -8.11, "lower_mark_eV": -10.5, "upper_mark_eV": -2.9}, "Sn 5p": {"electrons_per_atom": 2.8, "centre_eV": -3.42, "lower_mark_eV": -7.1, "upper_mark_eV": -0.8}}, "states_at_the_fermi_level_per_eV_per_atom": 0.23, "mean_states_per_eV_per_atom_in_ranges_from_the_fermi_level": {"−1.5 to 0 eV": 0.45, "−0.3 to 0 eV": 0.29, "0 to 0.3 eV": 0.22, "0 to 1.5 eV": 0.37}, "shares_at_the_fermi_level_percent": {"Sn 5p": 36, "Y 4d": 30, "Pd 4d": 17, "Ga 4p": 5, "Sn 5s": 4, "Ga 4s": 1, "the rest": 8}, "states_at_the_fermi_level_per_eV_per_atom_of_its_element": {"Y 4d": 0.35, "Pd 4d": 0.13, "Ga 4s": 0.019, "Ga 4p": 0.11, "Sn 5s": 0.022, "Sn 5p": 0.21}}, "structure": {"cell": {"a": 4.273, "c": 11.829}, "sites": [["Y", "2g", 0, 0.5, 0.2486], ["Pd", "1a", 0, 0, 0], ["Pd", "2g", 0, 0.5, 0.6421], ["Ga", "1b", 0.5, 0.5, 0], ["Sn", "1c", 0.5, 0.5, 0.5], ["Sn", "1d", 0, 0, 0.5], ["Sn", "2g", 0, 0.5, 0.8589]], "relaxed_in": "r²SCAN", "starting_structure": "a guess, made by putting other elements into a known structure and scaling its cell"}, "ground_state": {"method": "r²SCAN", "program": "our DFT code", "energy_above_hull_meV_per_atom": 80, "magnetic_order": "none"}, "notes_on_the_results": {"notes": ["Within 1.5 eV of the Fermi level the density of states, per eV and atom and averaged over about 0.1 eV, is highest (0.69) at the upper end of that range. Within 1.5 eV of the Fermi level it is lowest (0.21) at +0.10 eV."]}, "run_times": {"this_property": ["Our DFT code, r²SCAN single point with density of states (10 atoms, 192 k-points, 1,350-point k-mesh for the density of states): 19 s on 16 vCPUs (AMD EPYC)."]}}